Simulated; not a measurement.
{"reaction": "Ti(CH3)Cl3 + HCl → TiCl4 + CH4", "what": "Protolysis in the gas: the Cl of HCl takes the place of CH3 on Ti, and that leaves with its H.", "about": "One reaction of two uncharged molecules in the gas. The first is a precursor for atomic layer or chemical vapour deposition, a fragment of one or the product of its earlier exchanges, and the other a co-reactant, etchant, by-product or radical that it may meet. Such reactions run where doses overlap, and are only analogues of those on a surface. The reaction was listed by rule, so the same pair may react faster in another way, and its molecules may never have been made. Each is taken as a monomer, though some, such as BH3 and many of Al's, dimerise. Formulas show which atoms are joined, and no multiple bonds.", "method": {"program": "PySCF 2.15.1, in Gaussian basis sets with density fitting. Elements beyond Kr have scalar-relativistic core potentials, and lighter ones no relativity.", "search": "The learned potential OrbMol-v2 searched each molecule's shapes, conformers and spins. It sought the path from random guesses with the bonds half made, and by drawing the free molecules together, and followed each saddle down on both sides. Isomers of one complex are taken to interconvert freely.", "structures": "The lowest few forms of each molecule and the lowest path's saddles were relaxed in ωB97X-D3(BJ), in def2-TZVP with def2-SVP on C and H. So were that path's intermediates, and the reactants' complex and the deepest one where the potential binds them by over 34 kJ/mol, in one whole spin. That functional also gave the harmonic vibrations (by finite differences), the dipoles, the Mayer bond orders and the Hirshfeld charges, whose free atoms are spherical, spin-restricted Hartree–Fock ones.", "energies": "Single points on those structures in def2-TZVPD, with no counterpoise correction. ωB97M-V is the main method, and each molecule has the spin that is lowest in it. Open shells are unrestricted, and so is a singlet saddle, pair's complex or molecule with a partly filled d shell, where ωB97X-D3(BJ) finds that lower. Those states were tested for stability only in that functional, from which the others start. The d⁰ molecules of Cr, Ru and Os were tested too, unless a doubt says otherwise, but are taken as open shells only where all four functionals prefer that by 8 kJ/mol or more, since exact exchange favours it. Other singlet molecules are restricted and untested. r²SCAN has no exact exchange, and usually puts barriers too low. Spin–orbit coupling is left out, but for the levels of free O, OH and halogen atoms, which are from separate first-order PBE0 runs in our DFT code.", "CCSD(T)": "On restricted Hartree–Fock orbitals with a frozen core, in def2-TZVPP, plus MP2's change on going to def2-QZVPP. It isn't extrapolated to a complete basis. Transition metals' outer s and p shells, and the d shells of Ga to Br and In to I, are correlated in these valence bases with no counterpoise correction, which overbinds their saddles and complexes (by up to 26 kJ/mol, or 39%, in a few tests in MP2).", "thermal_terms": "Ideal gases at 1 bar, of rigid rotors with unscaled harmonic vibrations, each in one conformer. The entropy of modes under about 100 cm⁻¹ is damped by Grimme's formula. All the methods share these terms.", "rates": "Transition-state theory from the free reactants over each saddle, with Eckart's tunnelling. That is in series with their meeting, as hard spheres 5 Å across, and with the products' parting, by detailed balance with such a meeting (or for a single product, with its falling apart at kT/h). They're forward rates, in the limit of high pressure, with any complex in a steady state. An error of 10 kJ/mol changes one eightfold at 300 °C. The shared entropies' error can be tenfold too, and isn't in the spread."}, "known_errors": ["Against measurements on small molecules, ωB97M-V missed three of our five marks. Its reaction enthalpies are off by 7 kJ/mol on average (8%) in 27 cases with no transition metal, which passed, and by 20 (24%) in 14 with one, which missed. Its 16 rates of abstraction are off threefold on average, which passed. Its 12 other rates are off twentyfold, and their changes between like cases by 106%, which missed. The worst are its only two of transition metals: Ti(NMe2)4 with NH3 is ten million times too slow, for no known reason, and Fe(CO)4 with H2, which changes spin, 20,000 times too fast. Its 20 activation energies are off by 7 kJ/mol (42%), which missed. In that order CCSD(T), which lacks that Ti case, is off by 6%, 16%, elevenfold, eightfold and 21%. Four more cases have no calculated rate. Nearly all the rates are of silanes and germanes, and none is of Mo, W, Ru, Rh or Ir, nor of an exchange between centres, a silylation, an addition to an oxo or a transfer of O.", "In 47 random cases with a rate, most of them small, a separate search from other random starts gave one over ten times higher in 1 (2%), by 300,000 times, and over ten times lower in 2.", "DFT refines only the potential's lowest saddle for a stage, unless that fails. "], "molecules": {"Ti(CH3)Cl3": {"spin": "singlet", "reacting_bonds": ["Ti–C 2.01 Å, order 1.20"], "dipole_D": 1.74, "symmetry_number": 3}, "HCl": {"spin": "singlet", "reacting_bonds": ["H–Cl 1.28 Å, order 0.99"], "dipole_D": 1.26, "symmetry_number": 1}, "TiCl4": {"spin": "singlet", "reacting_bonds": ["Ti–Cl 2.16 Å, order 1.20"], "dipole_D": 0.0, "symmetry_number": 12}, "CH4": {"spin": "singlet", "reacting_bonds": ["H–C 1.10 Å, order 1.00"], "dipole_D": 0.0, "symmetry_number": 12}}, "reaction_enthalpy_at_298_K_kJ_mol": {"ωB97M-V": -147.7, "PW6B95-D3(BJ)": -160.3, "PBE0-D3(BJ)": -156.7, "r²SCAN-D4": -167.7, "CCSD(T)": -156.3, "range": "20.0 kJ/mol, 13% of their mean size", "signs": "agree"}, "of_which_zero_point_kJ_mol": 11.9, "reaction_entropy_at_298_K_J_mol_K": -22.5, "ωB97M-V_reaction_free_energy_at_1_bar_kJ_mol": {"100 °C": -139.2, "200 °C": -136.5, "300 °C": -133.5, "400 °C": -130.3}, "paths": [{"whole_spin": "singlet", "tries": 192, "path": "The lowest found. A lower one may exist.", "stages": [{"saddle_between": "the reactants' complex and the products' complex, by descents in DFT", "imaginary_mode_cm-1": "611i", "enthalpy_over_the_free_reactants_at_298_K_kJ_mol": {"ωB97M-V": 60.5, "PW6B95-D3(BJ)": 50.0, "PBE0-D3(BJ)": 40.2, "r²SCAN-D4": 33.1, "CCSD(T)": 56.7, "range": "27.4 kJ/mol, 57% of their mean size", "signs": "agree"}, "of_which_zero_point_kJ_mol": 3.0, "entropy_at_298_K_J_mol_K": -148.6, "parting": ["Ti–C 2.17 Å, order 0.91", "H–Cl 1.42 Å, order 0.63"], "forming": ["Ti–Cl 2.61 Å, order 0.51", "H–C 1.57 Å, order 0.21"], "charge_on_the_first_reactants_atoms_e": -0.03, "structure_Å": "Ti 0.00 0.00 0.00; C -0.53 0.29 -2.08; H 0.46 0.10 -2.53; H -1.17 -0.60 -2.21; H -1.00 1.10 -2.66; Cl 1.81 0.92 0.77; Cl 0.77 -1.99 -0.49; Cl -1.57 -0.53 1.40; Cl -1.03 2.39 -0.06; H -0.87 1.52 -1.16"}]}], "rates": {"°C": [100, 200, 300, 400], "log10_rate_constant_cm3_per_molecule_and_s": {"ωB97M-V": [-22.6, -20.7, -19.4, -18.5], "PW6B95-D3(BJ)": [-21.1, -19.5, -18.4, -17.7], "PBE0-D3(BJ)": [-19.7, -18.4, -17.5, -16.9], "r²SCAN-D4": [-18.7, -17.6, -16.9, -16.3], "CCSD(T)": [-22.0, -20.2, -19.0, -18.2], "range": [3.9, 3.1, 2.5, 2.2]}, "ωB97M-V_log10_chance_per_collision": [-13.2, -11.3, -10.1, -9.2], "ωB97M-V_limited_at_300_°C_by": "a saddle", "ωB97M-V_tunnelling_factor_at_the_highest_saddle": [1.3, 1.2, 1.1, 1.1]}, "run_times": ["search over shapes, conformers and spins, with the learned potential OrbMol-v2, 4 runs (2 to 8 atoms): 9 to 20 s each on 4 vCPUs (AMD EPYC, Intel Xeon).", "ωB97X-D3(BJ) relaxations and vibrations, and single points in four functionals, in PySCF, 2 runs (5 to 8 atoms): 186 to 237 s each on 8 vCPUs (AMD EPYC).", "ωB97X-D3(BJ) relaxations and vibrations, and single points in four functionals, in PySCF, 2 runs (2 to 5 atoms): 8 to 15 s each on 4 vCPUs (AMD EPYC).", "search for a reaction's path, with the learned potential OrbMol-v2, 2 runs (10 atoms): 181 to 345 s each on 16 vCPUs (AMD EPYC).", "ωB97X-D3(BJ) saddle search and vibrations, and single points in four functionals, in PySCF (10 atoms): 1,573 s on 8 vCPUs (AMD EPYC).", "CCSD(T) in a triple-zeta basis, and MP2 in that and a quadruple-zeta one, in PySCF (10 atoms): 1,316 s on 16 vCPUs (Intel Xeon).", "CCSD(T) in a triple-zeta basis, and MP2 in that and a quadruple-zeta one, in PySCF, 2 runs (5 to 8 atoms): 423 to 796 s each on 8 vCPUs (AMD EPYC).", "CCSD(T) in a triple-zeta basis, and MP2 in that and a quadruple-zeta one, in PySCF, 2 runs (2 to 5 atoms): 4 to 7 s each on 4 vCPUs (AMD EPYC)."]}